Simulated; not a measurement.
{"formula": "Y8IrCu2", "space_group": "C2/m", "property": "magnetic ground state among collinear orders", "method": {"name": "r²SCAN", "program": "dft", "known_error": "On metals with no moment on V to Ni or in an f shell in our tests, it told rightly whether a magnet has a net moment or is an antiferromagnet in 4 of 7, gave moments to 7 of 18 that have no magnetic order, and made weak magnets' moments several times too large. Its competing phases and elements may have used any of our builds. Put on one zero, their energies agreed within 0.13 meV per atom in nine of ten, but about one magnetic run in fifty ended in another state."}, "notes": ["The moments are spins alone, and a site's is that within a sphere whose radius is about 0.4 of its atom's shortest bond.", "A label such as Y1 counts that element's sites, in the structure's order.", "The values with spin–orbit coupling rest on a further run, with no atom moved and the spins started along c. All the others leave it out.", "The polarisation is averaged over about 0.1 eV."], "caution": "Some of these results are doubtful; see the notes after them.", "structure": {"cell": {"a": 17.379, "b": 5.116, "c": 6.68, "beta": 106.75}, "sites": [["Y", "4i", 0.0892, 0, 0.4373], ["Y", "4i", 0.1674, 0, 0.9771], ["Y", "4i", 0.3008, 0, 0.6718], ["Y", "4i", 0.4655, 0, 0.2036], ["Ir", "2a", 0, 0, 0], ["Cu", "4i", 0.3148, 0, 0.2749]], "relaxed_in": "r²SCAN", "starting_structure": "a guess, made by putting other elements into a known structure and scaling its cell"}, "values": {"magnetic_order": "ferromagnetic", "kind_of_order_is_decided_in_this_method": false, "net_moment_μB_per_formula_unit": 0.66, "magnetisation_T": 0.027, "site_moments_μB": {"Y1": 0.09, "Y4": 0.03}, "spin_polarisation_at_fermi_level_percent": 8, "with_spin_orbit": {"net_spin_moment_μB_per_formula_unit": 0.77}, "without_it_on_the_same_k_points": {"net_spin_moment_μB_per_formula_unit": 0.76}, "list_of_orders": [{"order": "parallel spins", "energy_meV_per_magnetic_atom": 0}, {"order": "no moments", "energy_meV_per_magnetic_atom": 4.1}]}, "ground_state": {"method": "r²SCAN", "program": "dft", "energy_above_hull_meV_per_atom": 35}, "notes_on_the_results": {"notes": ["By their coarse meshes of k-points, the list's energies can be several meV off.", "The magnetic order is undecided, since a rougher run with opposed spins, which are slight within the atomic spheres, ended near or below parallel spins and wasn't followed up. The values are for the lowest of the other states. DFT often gives a metal weak moments that the real one lacks, so this one's may not be real.", "No state is clearly lower than this one, of those found from seven collinear starts. The list's distances and energies, per magnetic atom, are from rougher runs with fewer k-points, on the structure relaxed from parallel spins. With the full k-points, and relaxed only where that promised a gain, the best other state lies 4.8 meV per magnetic atom higher. Most of the moment lies outside the spheres of the atoms that count as magnetic, so these energies aren't couplings between those atoms' spins. One rougher run, whose opposed spins are slight within the atomic spheres, ended 1.2 meV per magnetic atom below parallel spins, and isn't counted among the other states. So parallel spins may lead by less or not at all. The atoms that count as magnetic here are 1/4 of the Y."]}}